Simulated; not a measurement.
{"series": "Paramagnetic pairs with Cl on a site of O in monoclinic ZrO₂, at the charge -1", "what_changes": "its partner (a small v is a vacancy)", "about": "These values are gathered from the members' own records, and the series may have further members that aren't given here. A pair of members is compared in the methods that have both. The methods disagree on it if two put it in opposite orders, each by more than any stated margin, and it's otherwise too close to tell if one is within that margin. Signs are counted likewise. A percentage is null where the mean size is within the margin. Agreement between methods doesn't show that they're right.", "quantities": [{"quantity": "the principal hyperfine coupling of ¹⁷O, for the shell and along the axis where it's largest in HSE06, in MHz", "methods_and_checks": ["These are calculated by DFT in VASP, in HSE06, a dielectric-dependent PBE0, r²SCAN and PBEsol, all at HSE06's static structure, with no spin–orbit coupling. Even in the hybrids, a small isotropic part can be off by tens of per cent or more for that reason, as each record's tests on radicals show. Each cell has one k-point. For the same spin density a coupling goes as 1/S. Against measured couplings, HSE06's median error in size was 7% for nuclei other than transition-metal guests' own, which passed our check, and 39% for those, which missed it: d³ and d⁵ ions were too small, and the d⁷ and d⁸ ions of Co, Ni and Cu too large."], "members": [{"member": "Al_Zr, S = 1/2", "note": "on site 2 of O's 2 kinds (3 Zr at a mean 2.09 Å in the crystal); a small coupling of Zr is rough; the PAW file's error in its metal's a is large", "HSE06": -11.9, "DD-PBE0": -11.8, "r²SCAN": -15.5, "PBEsol": -8.94}, {"member": "F_O, S = 1/2", "note": "on site 2 of O's 2 kinds (3 Zr at a mean 2.09 Å in the crystal) and site 2 of O's 2 kinds (3 Zr at a mean 2.09 Å in the crystal); a small coupling of Zr is rough; the PAW file's error in its metal's a is large; never the lowest charge", "HSE06": -12.9, "DD-PBE0": -12.7, "r²SCAN": -16.1, "PBEsol": -9.31}, {"member": "F_i, S = 1/2", "note": "on site 2 of O's 2 kinds (3 Zr at a mean 2.09 Å in the crystal); a small coupling of Zr is rough; the PAW file's error in its metal's a is large", "HSE06": -11.3, "DD-PBE0": -11.2, "r²SCAN": -14.6, "PBEsol": -8.93}, {"member": "Ga_Zr, S = 1/2", "note": "on site 2 of O's 2 kinds (3 Zr at a mean 2.09 Å in the crystal); a small coupling of Zr is rough; the PAW file's error in its metal's a is large; never the lowest charge", "HSE06": -12.0, "DD-PBE0": -11.8, "r²SCAN": -15.6, "PBEsol": -9.04}, {"member": "H_i, S = 1/2", "note": "on site 2 of O's 2 kinds (3 Zr at a mean 2.09 Å in the crystal); a small coupling of Zr is rough; the PAW file's error in its metal's a is large", "HSE06": -10.9, "DD-PBE0": -10.8, "r²SCAN": -13.8, "PBEsol": -8.52}, {"member": "La_Zr, S = 1/2", "note": "on site 2 of O's 2 kinds (3 Zr at a mean 2.09 Å in the crystal); a small coupling of Zr is rough; the PAW file's error in its metal's a is large", "HSE06": 10.1, "DD-PBE0": 9.82, "r²SCAN": 5.0, "PBEsol": 8.7}, {"member": "N_O, S = 1/2", "note": "on site 1 of O's 2 kinds (4 Zr at a mean 2.21 Å in the crystal) and site 2 of O's 2 kinds (3 Zr at a mean 2.09 Å in the crystal); a small coupling of Zr is rough; the PAW file's error in its metal's a is large", "HSE06": -11.7, "DD-PBE0": -11.6, "r²SCAN": -15.4, "PBEsol": -9.16}, {"member": "Nb_Zr, S = 1/2", "note": "on site 2 of O's 2 kinds (3 Zr at a mean 2.09 Å in the crystal); a small coupling of Zr is rough; the PAW file's error in its metal's a is large", "HSE06": -10.6, "DD-PBE0": -10.6, "r²SCAN": -14.5, "PBEsol": -10.0}, {"member": "Sc_Zr, S = 1/2", "note": "on site 2 of O's 2 kinds (3 Zr at a mean 2.09 Å in the crystal); a small coupling of Zr is rough; the PAW file's error in its metal's a is large", "HSE06": -11.7, "DD-PBE0": -11.6, "r²SCAN": -15.3, "PBEsol": -9.08}, {"member": "Ta_Zr, S = 1/2", "note": "on site 2 of O's 2 kinds (3 Zr at a mean 2.09 Å in the crystal); a small coupling of Zr is rough; the PAW file's error in its metal's a is large; never the lowest charge", "HSE06": -13.4, "DD-PBE0": -13.4, "r²SCAN": -17.6, "PBEsol": -12.0}, {"member": "Y_Zr, S = 1/2", "note": "on site 2 of O's 2 kinds (3 Zr at a mean 2.09 Å in the crystal); a small coupling of Zr is rough; the PAW file's error in its metal's a is large", "HSE06": -10.6, "DD-PBE0": -10.6, "r²SCAN": -14.3, "PBEsol": -8.26}], "agreement": {"margin": 1.0, "all methods": {"on_each_member's_sign": {"agree": 11, "disagree": 0}, "on_each_pair's_order": {"agree": 19, "disagree": 1, "too_close_to_tell": 35}}, "DD-PBE0 against HSE06": {"on_each_member's_sign": {"agree": 11, "disagree": 0}, "on_each_pair's_order": {"agree": 28, "disagree": 0, "too_close_to_tell": 27}, "mean_difference": 0.0564, "mean_absolute_difference_as_percent_of_the_mean_size": 0.9, "mean_absolute_difference_in_changes_between_members_as_percent_of_their_mean_size": 2.8}, "r²SCAN against HSE06": {"on_each_member's_sign": {"agree": 11, "disagree": 0}, "on_each_pair's_order": {"agree": 27, "disagree": 0, "too_close_to_tell": 28}, "mean_difference": -3.71, "mean_absolute_difference_as_percent_of_the_mean_size": 32.1, "mean_absolute_difference_in_changes_between_members_as_percent_of_their_mean_size": 12.8}, "PBEsol against HSE06": {"on_each_member's_sign": {"agree": 11, "disagree": 0}, "on_each_pair's_order": {"agree": 19, "disagree": 1, "too_close_to_tell": 35}, "mean_difference": 2.03, "mean_absolute_difference_as_percent_of_the_mean_size": 19.8, "mean_absolute_difference_in_changes_between_members_as_percent_of_their_mean_size": 29.9}}}, {"quantity": "the principal hyperfine coupling of ⁹¹Zr, for the shell and along the axis where it's largest in HSE06, in MHz", "methods_and_checks": ["These are calculated by DFT in VASP, in HSE06, a dielectric-dependent PBE0, r²SCAN and PBEsol, all at HSE06's static structure, with no spin–orbit coupling. Even in the hybrids, a small isotropic part can be off by tens of per cent or more for that reason, as each record's tests on radicals show. Each cell has one k-point. For the same spin density a coupling goes as 1/S. Against measured couplings, HSE06's median error in size was 7% for nuclei other than transition-metal guests' own, which passed our check, and 39% for those, which missed it: d³ and d⁵ ions were too small, and the d⁷ and d⁸ ions of Co, Ni and Cu too large."], "members": [{"member": "Al_Zr, S = 1/2", "note": "on site 2 of O's 2 kinds (3 Zr at a mean 2.09 Å in the crystal); a small coupling of Zr is rough; the PAW file's error in its metal's a is large", "HSE06": 76.0, "DD-PBE0": 76.7, "r²SCAN": 59.3, "PBEsol": 48.4}, {"member": "F_O, S = 1/2", "note": "on site 2 of O's 2 kinds (3 Zr at a mean 2.09 Å in the crystal) and site 2 of O's 2 kinds (3 Zr at a mean 2.09 Å in the crystal); a small coupling of Zr is rough; the PAW file's error in its metal's a is large; never the lowest charge", "HSE06": 71.2, "DD-PBE0": 68.7, "r²SCAN": 53.4, "PBEsol": 41.8}, {"member": "F_i, S = 1/2", "note": "on site 2 of O's 2 kinds (3 Zr at a mean 2.09 Å in the crystal); a small coupling of Zr is rough; the PAW file's error in its metal's a is large", "HSE06": 98.0, "DD-PBE0": 103.0, "r²SCAN": 78.8, "PBEsol": 59.8}, {"member": "Ga_Zr, S = 1/2", "note": "on site 2 of O's 2 kinds (3 Zr at a mean 2.09 Å in the crystal); a small coupling of Zr is rough; the PAW file's error in its metal's a is large; never the lowest charge", "HSE06": 78.2, "DD-PBE0": 82.1, "r²SCAN": 60.0, "PBEsol": 47.4}, {"member": "H_i, S = 1/2", "note": "on site 2 of O's 2 kinds (3 Zr at a mean 2.09 Å in the crystal); a small coupling of Zr is rough; the PAW file's error in its metal's a is large", "HSE06": 99.0, "DD-PBE0": 104.0, "r²SCAN": 80.0, "PBEsol": 61.3}, {"member": "La_Zr, S = 1/2", "note": "on site 2 of O's 2 kinds (3 Zr at a mean 2.09 Å in the crystal); a small coupling of Zr is rough; the PAW file's error in its metal's a is large", "HSE06": 82.5, "DD-PBE0": 87.3, "r²SCAN": 65.0, "PBEsol": 53.0}, {"member": "N_O, S = 1/2", "note": "on site 1 of O's 2 kinds (4 Zr at a mean 2.21 Å in the crystal) and site 2 of O's 2 kinds (3 Zr at a mean 2.09 Å in the crystal); a small coupling of Zr is rough; the PAW file's error in its metal's a is large", "HSE06": 82.2, "DD-PBE0": 84.2, "r²SCAN": 64.1, "PBEsol": 52.0}, {"member": "Nb_Zr, S = 1/2", "note": "on site 2 of O's 2 kinds (3 Zr at a mean 2.09 Å in the crystal); a small coupling of Zr is rough; the PAW file's error in its metal's a is large", "HSE06": -13.0, "DD-PBE0": -13.3, "r²SCAN": -12.3, "PBEsol": -16.3}, {"member": "Sc_Zr, S = 1/2", "note": "on site 2 of O's 2 kinds (3 Zr at a mean 2.09 Å in the crystal); a small coupling of Zr is rough; the PAW file's error in its metal's a is large", "HSE06": 79.7, "DD-PBE0": 85.6, "r²SCAN": 62.6, "PBEsol": 49.0}, {"member": "Ta_Zr, S = 1/2", "note": "on site 2 of O's 2 kinds (3 Zr at a mean 2.09 Å in the crystal); a small coupling of Zr is rough; the PAW file's error in its metal's a is large; never the lowest charge", "HSE06": -15.8, "DD-PBE0": -15.9, "r²SCAN": -14.2, "PBEsol": -18.8}, {"member": "Y_Zr, S = 1/2", "note": "on site 2 of O's 2 kinds (3 Zr at a mean 2.09 Å in the crystal); a small coupling of Zr is rough; the PAW file's error in its metal's a is large", "HSE06": 81.0, "DD-PBE0": 88.0, "r²SCAN": 64.6, "PBEsol": 49.9}], "agreement": {"margin": 1.0, "all methods": {"on_each_member's_sign": {"agree": 11, "disagree": 0}, "on_each_pair's_order": {"agree": 47, "disagree": 2, "too_close_to_tell": 6}}, "DD-PBE0 against HSE06": {"on_each_member's_sign": {"agree": 11, "disagree": 0}, "on_each_pair's_order": {"agree": 50, "disagree": 2, "too_close_to_tell": 3}, "mean_difference": 2.85, "mean_absolute_difference_as_percent_of_the_mean_size": 4.8, "mean_absolute_difference_in_changes_between_members_as_percent_of_their_mean_size": 9.3}, "r²SCAN against HSE06": {"on_each_member's_sign": {"agree": 11, "disagree": 0}, "on_each_pair's_order": {"agree": 50, "disagree": 0, "too_close_to_tell": 5}, "mean_difference": -14.3, "mean_absolute_difference_as_percent_of_the_mean_size": 20.9, "mean_absolute_difference_in_changes_between_members_as_percent_of_their_mean_size": 18.0}, "PBEsol against HSE06": {"on_each_member's_sign": {"agree": 11, "disagree": 0}, "on_each_pair's_order": {"agree": 50, "disagree": 0, "too_close_to_tell": 5}, "mean_difference": -26.5, "mean_absolute_difference_as_percent_of_the_mean_size": 37.5, "mean_absolute_difference_in_changes_between_members_as_percent_of_their_mean_size": 30.7}}}]}